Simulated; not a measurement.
{"formula": "YGe2", "space_group": "Cmmm", "property": "orbital make-up of the electronic states", "method": {"name": "r²SCAN, with Löwdin's projections of the states", "program": "our DFT code", "known_error": "In our tests on 61 crystals, our DFT code and VASP agreed within 0.05 eV on a centre and 1 point on a share nine times in ten, but another choice of orbitals often changes a share by 10 to 60% of itself, and typically moves a centre by 0.1 eV, or by 0.3 for an early metal's d and 0.7 for a metal's p."}, "notes": ["Our DFT code projects the states on free atoms' orbitals, made orthogonal by Löwdin's method, and our own script averages over energy, so counts and shares are approximate.", "A shell's centre is the mean energy of the middle 80% of its filled states, over all its element's atoms, and its marks are the means around their 10% and 90% points. Its count includes its share of the bonds, so a formally empty shell has one too.", "Energies are from the Fermi level, and states are counted down to −17 eV. A shell may have gaps between its marks, so its centre is a mean and needn't be a level. Weight in a distant band can pull a mark far out, and the centre too.", "Densities of states are of both spins, and are converged to about 5%, except beside narrow peaks and in dips. Those at the Fermi level are averaged over about 0.1 eV, so beside a steep edge they take in its tail.", "The rest of the states lies in shells that aren't named, such as most elements' outer s, or in no orbital, as between the atoms. Most metals' empty p shells aren't projected on, so their neighbours' counts and shares take in part of that weight.", "The d shell of Y is wide enough to take in part of the neighbours' states, so its weight in the filled states and at the Fermi level can be too high.", "The remaining notes are on the crystal's structure and ground state.", "A crystal with this formula and space group has been made, but this one began from another, predicted structure, and needn't have the same arrangement of atoms."], "caution": "The crystal's structure or ground state is in some doubt; see the notes after the results.", "structure": {"cell": {"a": 3.912, "b": 16.53, "c": 3.987}, "sites": [["Y", "4i", 0, 0.3611, 0], ["Ge", "2a", 0, 0, 0], ["Ge", "2c", 0.5, 0, 0.5], ["Ge", "4j", 0, 0.203, 0.5]], "relaxed_in": "r²SCAN", "starting_structure": "a guess, made by putting other elements into a known structure and scaling its cell"}, "values": {"filled_shells": {"Y 4d": {"electrons_per_atom": 2.1, "centre_eV": -2.39, "lower_mark_eV": -8.1, "upper_mark_eV": -0.4}, "Ge 4s": {"electrons_per_atom": 1.4, "centre_eV": -8.19, "lower_mark_eV": -10.8, "upper_mark_eV": -3.9}, "Ge 4p": {"electrons_per_atom": 2.7, "centre_eV": -2.53, "lower_mark_eV": -7.1, "upper_mark_eV": -0.6}}, "states_at_the_fermi_level_per_eV_per_atom": 0.39, "mean_states_per_eV_per_atom_in_ranges_from_the_fermi_level": {"−1.5 to 0 eV": 0.63, "−0.3 to 0 eV": 0.48, "0 to 0.3 eV": 0.36, "0 to 1.5 eV": 0.28}, "shares_at_the_fermi_level_percent": {"Ge 4p": 57, "Y 4d": 37, "Ge 4s": 4, "the rest": 2}, "states_at_the_fermi_level_per_eV_per_atom_of_its_element": {"Y 4d": 0.43, "Ge 4s": 0.025, "Ge 4p": 0.33}}, "ground_state": {"method": "r²SCAN", "program": "our DFT code", "energy_above_hull_meV_per_atom": 44, "magnetic_order": "none"}, "notes_on_the_results": {"notes": ["Within 1.5 eV of the Fermi level the density of states, per eV and atom and averaged over about 0.1 eV, is highest (0.78) at −0.95 eV. Within 1.5 eV of the Fermi level it is lowest (0.20) at +0.75 eV.", "The remaining notes are on the crystal's structure and ground state.", "Another structure of this formula, one built by analogy with a form of TmGe₂, in space group Cmcm, lies 10 meV per atom below the crystal."]}, "run_times": {"this_property": ["Our DFT code, r²SCAN single point with density of states (6 atoms, 9×9×9 k-mesh, 17×17×17 k-mesh for the density of states): 26 s on 16 vCPUs (AMD EPYC)."]}}